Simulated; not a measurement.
{"formula": "CaAg4P2", "space_group": "R-3m", "property": "plasma frequency and Fermi velocity", "method": {"name": "r²SCAN", "program": "The DFT code and BoltzTraP2 26.3.1", "known_error": "In our tests on 28 metals, its plasma frequencies missed the measured ones by 13% in the median and were mostly too high, most of all in the magnets Fe and FeSn, at 1.7 and 2.6 times the measured."}, "notes": ["BoltzTraP2 interpolated the bands from 1248 irreducible k-points. The sums over the Fermi surface are at 300 K, without spin–orbit coupling. The plasma frequency is Drude's, unscreened. All electrons are taken to have one mean free path λ, which isn't calculated. Correlations that make electrons heavier are left out."], "caution": "Some of these results are doubtful; see the notes after them.", "structure": {"cell": {"a": 4.437, "c": 23.173}, "sites": [["Ca", "3a", 0, 0, 0], ["Ag", "6c", 0, 0, 0.1457], ["Ag", "6c", 0, 0, 0.4227], ["P", "6c", 0, 0, 0.2591]], "relaxed_in": "r²SCAN", "starting_structure": "a guess, made by putting other elements into a structure that a learned potential had relaxed, and scaling its cell"}, "values": {"plasma_frequency_eV": 1.41, "rms_fermi_velocity_1e5_m_per_s": 4.34, "resistivity_times_mean_free_path_1e-16_ohm_m2": 113, "lowest_plasma_frequency_eV": 1.36, "highest_plasma_frequency_eV": 1.44, "resistivity_times_mean_free_path_along_best_axis_1e-16_ohm_m2": 104, "resistivity_times_mean_free_path_along_worst_axis_1e-16_ohm_m2": 139}, "ground_state": {"method": "r²SCAN", "program": "dft", "energy_above_hull_meV_per_atom": 98, "magnetic_order": "none"}, "notes_on_the_results": {"notes": ["The plasma frequency is 1.44 eV in the ab plane and 1.36 along c, with a root mean square of 1.41. On their own k-mesh, these sums have 0.076 states per eV and atom at the Fermi level.", "The resistivity times λ is 104 × 10⁻¹⁶ Ω m² in the ab plane and 139 along c, with a harmonic mean of 113.", "In this method it has few carriers, whose number rests on a slight overlap of the bands, so these figures are only rough.", "The remaining notes are on the crystal's structure and ground state.", "The crystal's relaxation moved far from the starting structure.", "Another structure of this formula, one built by analogy with a form of CaCu₄P₂, in space group P4_2/mnm, lies 30 meV per atom below the crystal."]}, "run_times": {"this_property": ["r²SCAN single point with band energies, 2 runs (7 atoms, 392 k-points): 18 s (bands at 66 k-points) and 23 s (bands at 169 k-points) on 4 vCPUs (Intel Xeon).", "r²SCAN single point with band energies, 5 runs (7 atoms, 392 k-points): from 8 s to 16 s (both of those: bands at 320 k-points) on 16 vCPUs, summing to 69 s.", "BoltzTraP2, band interpolation and Boltzmann transport, 4 runs (7 atoms, 3 bands): from 4 s (66 irreducible k-points) to 11 s (1,248 irreducible k-points) on 4 vCPUs (AMD EPYC), summing to 25 s.", "Together these used 23 vCPU-minutes."]}}